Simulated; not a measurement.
{"series": "Adsorption of compounds of Hf on bare α-Al₂O₃(0001)", "what_changes": "the ligands", "about": "These values are gathered from the members' own records, and the series may have further members that aren't given here. A pair of members is compared in the methods that have both. The methods disagree on it if two put it in opposite orders, each by more than any stated margin, and it's otherwise too close to tell if one is within that margin. Signs are counted likewise. A percentage is null where the mean size is within the margin. Agreement between methods doesn't show that they're right.", "quantities": [{"quantity": "adsorption energy, in eV", "methods_and_checks": ["Plane-wave PAW DFT, with one adsorbate in a periodic slab's cell. A learned potential proposed the poses, r²SCAN+rVV10 relaxed the best, and the other functionals took its lowest structure, which they relaxed again on metals and left as it was elsewhere, so another form may be lower in them. Each value is for the lowest structure found in which the adsorbate stays whole, counted from the clean slab and the free adsorbate, and is negative for binding. A member that reacted in every start, or in effect in its lowest structure, is missing. Reactions weren't searched for and no barrier was calculated, so a member with no remark on a lower product may be only metastable too. Members can also differ in their cell, as each one's coverage shows, and unlike surfaces in their slab's thickness and in how fully they're ended."], "members": [{"member": "HfCl4", "note": "0.7 per nm²; Hf bonded to the surface's O at 2.07 Å; the search also met a lower product of a reaction, at -4.51 eV in r²SCAN+rVV10; its class is unchecked against measurements", "r²SCAN+rVV10": -4.37, "rev-vdW-DF2": -3.95, "RPBE-D3": -3.69, "HSE06-D3": -4.61, "ωB97M-V": -4.49}, {"member": "HfI4", "note": "0.7 per nm²; Hf bonded to the surface's O at 2.08 Å; the search also met a lower product of a reaction, at -5.23 eV in r²SCAN+rVV10; its class is unchecked against measurements", "r²SCAN+rVV10": -4.04, "rev-vdW-DF2": -3.68, "RPBE-D3": -3.67, "HSE06-D3": -4.74, "ωB97M-V": -4.36}, {"member": "Hf(NEtMe)4", "note": "0.7 per nm²; N bonded to the surface's Al at 1.89 Å; its class is unchecked against measurements", "r²SCAN+rVV10": -6.03, "rev-vdW-DF2": -5.4, "RPBE-D3": -5.45, "HSE06-D3": -6.43, "ωB97M-V": -6.41}], "agreement": {"margin": 0.05, "all methods": {"on_each_member's_sign": {"agree": 3, "disagree": 0}, "on_each_pair's_order": {"agree": 2, "disagree": 1}}, "rev-vdW-DF2 against r²SCAN+rVV10": {"on_each_member's_sign": {"agree": 3, "disagree": 0}, "on_each_pair's_order": {"agree": 3, "disagree": 0}, "mean_difference": 0.47, "mean_absolute_difference_as_percent_of_the_mean_size": 9.8, "mean_absolute_difference_in_changes_between_members_as_percent_of_their_mean_size": 13.6}, "RPBE-D3 against r²SCAN+rVV10": {"on_each_member's_sign": {"agree": 3, "disagree": 0}, "on_each_pair's_order": {"agree": 2, "disagree": 0, "too_close_to_tell": 1}, "mean_difference": 0.543, "mean_absolute_difference_as_percent_of_the_mean_size": 11.3, "mean_absolute_difference_in_changes_between_members_as_percent_of_their_mean_size": 15.6}, "HSE06-D3 against r²SCAN+rVV10": {"on_each_member's_sign": {"agree": 3, "disagree": 0}, "on_each_pair's_order": {"agree": 2, "disagree": 1}, "mean_difference": -0.447, "mean_absolute_difference_as_percent_of_the_mean_size": 9.3, "mean_absolute_difference_in_changes_between_members_as_percent_of_their_mean_size": 23.1}, "ωB97M-V against r²SCAN+rVV10": {"on_each_member's_sign": {"agree": 3, "disagree": 0}, "on_each_pair's_order": {"agree": 3, "disagree": 0}, "mean_difference": -0.273, "mean_absolute_difference_as_percent_of_the_mean_size": 5.7, "mean_absolute_difference_in_changes_between_members_as_percent_of_their_mean_size": 13.1}}}]}